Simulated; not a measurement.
{"series": "Ordered monolayers: R = phenyl; bare monoclinic ZrO₂(001); 3.73 molecules per nm²", "what_changes": "the head", "about": "These values are gathered from the members' own records, and the series may have further members that aren't given here. A pair of members is compared in the methods that have both. The methods disagree on it if two put it in opposite orders, each by more than any stated margin, and it's otherwise too close to tell if one is within that margin. Signs are counted likewise. A percentage is null where the mean size is within the margin. Agreement between methods doesn't show that they're right.", "quantities": [{"quantity": "the energy of the equation, per molecule, in eV", "methods_and_checks": ["Plane-wave PAW DFT in VASP 6.6.1, at 0 K with no vibrations. rev-vdW-DF2 relaxed the structures, and r²SCAN+rVV10, optB88-vdW and BEEF-vdW are single points on those. These calculations missed our marks against measured monolayers, as their changes of work function are off by 69 to 87%, mostly too negative, and their energies are unchecked. A second, harder search of 55 random layers found a packing over 0.1 eV lower for 3 of them, by up to 0.3 eV (16%). It moved their changes of work function, which depend strongly on the packing, by about 0.14 eV (12%) on average, and by up to 1.6 eV."], "members": [{"member": "R–COOH → RCOO* + H*", "note": "One of the face's O has moved by 0.8 Å under the layer, and the values include that change of the face.", "rev-vdW-DF2": -2.52, "r²SCAN+rVV10": -2.79, "optB88-vdW": -2.8, "BEEF-vdW": -1.88}, {"member": "R–NH₂ → RNH₂*", "rev-vdW-DF2": -1.52, "r²SCAN+rVV10": -1.63, "optB88-vdW": -1.76, "BEEF-vdW": -1.17}, {"member": "R–OH → RO* + H*", "rev-vdW-DF2": -2.03, "r²SCAN+rVV10": -2.23, "optB88-vdW": -2.24, "BEEF-vdW": -1.54}, {"member": "R–PO(OH)₂ → RPO₃H* + H*", "note": "One of the face's O has moved by 0.8 Å under the layer, and the values include that change of the face.", "rev-vdW-DF2": -3.44, "r²SCAN+rVV10": -3.79, "optB88-vdW": -3.77, "BEEF-vdW": -2.59}, {"member": "R–SH → RS* + H*", "rev-vdW-DF2": -1.54, "r²SCAN+rVV10": -1.76, "optB88-vdW": -1.73, "BEEF-vdW": -0.96}, {"member": "R–SO₃H → RSO₃* + H*", "note": "One of the face's O has moved by 0.8 Å under the layer, and the values include that change of the face.", "rev-vdW-DF2": -2.73, "r²SCAN+rVV10": -3.04, "optB88-vdW": -3.05, "BEEF-vdW": -2.17}], "agreement": {"margin": 0.1, "all methods": {"on_each_member's_sign": {"agree": 6, "disagree": 0}, "on_each_pair's_order": {"agree": 14, "disagree": 1}}, "r²SCAN+rVV10 against rev-vdW-DF2": {"on_each_member's_sign": {"agree": 6, "disagree": 0}, "on_each_pair's_order": {"agree": 14, "disagree": 0, "too_close_to_tell": 1}, "mean_difference": -0.243, "mean_absolute_difference_as_percent_of_the_mean_size": 10.6, "mean_absolute_difference_in_changes_between_members_as_percent_of_their_mean_size": 11.6}, "optB88-vdW against rev-vdW-DF2": {"on_each_member's_sign": {"agree": 6, "disagree": 0}, "on_each_pair's_order": {"agree": 14, "disagree": 0, "too_close_to_tell": 1}, "mean_difference": -0.262, "mean_absolute_difference_as_percent_of_the_mean_size": 11.4, "mean_absolute_difference_in_changes_between_members_as_percent_of_their_mean_size": 7.8}, "BEEF-vdW against rev-vdW-DF2": {"on_each_member's_sign": {"agree": 6, "disagree": 0}, "on_each_pair's_order": {"agree": 14, "disagree": 0, "too_close_to_tell": 1}, "mean_difference": 0.578, "mean_absolute_difference_as_percent_of_the_mean_size": 25.2, "mean_absolute_difference_in_changes_between_members_as_percent_of_their_mean_size": 21.7}}}, {"quantity": "the change of work function, in eV", "methods_and_checks": ["Plane-wave PAW DFT in VASP 6.6.1, at 0 K with no vibrations. rev-vdW-DF2 relaxed the structures, and r²SCAN+rVV10, optB88-vdW and BEEF-vdW are single points on those. These calculations missed our marks against measured monolayers, as their changes of work function are off by 69 to 87%, mostly too negative, and their energies are unchecked. A second, harder search of 55 random layers found a packing over 0.1 eV lower for 3 of them, by up to 0.3 eV (16%). It moved their changes of work function, which depend strongly on the packing, by about 0.14 eV (12%) on average, and by up to 1.6 eV."], "members": [{"member": "R–COOH → RCOO* + H*", "note": "One of the face's O has moved by 0.8 Å under the layer, and the values include that change of the face.", "rev-vdW-DF2": -2.31, "r²SCAN+rVV10": -2.38, "optB88-vdW": -2.33, "BEEF-vdW": -2.26}, {"member": "R–NH₂ → RNH₂*", "rev-vdW-DF2": -2.01, "r²SCAN+rVV10": -2.05, "optB88-vdW": -2.02, "BEEF-vdW": -2.02}, {"member": "R–OH → RO* + H*", "rev-vdW-DF2": -1.08, "r²SCAN+rVV10": -1.05, "optB88-vdW": -1.08, "BEEF-vdW": -1.0}, {"member": "R–PO(OH)₂ → RPO₃H* + H*", "note": "One of the face's O has moved by 0.8 Å under the layer, and the values include that change of the face.", "rev-vdW-DF2": -1.8, "r²SCAN+rVV10": -1.83, "optB88-vdW": -1.81, "BEEF-vdW": -1.75}, {"member": "R–SH → RS* + H*", "rev-vdW-DF2": -1.41, "r²SCAN+rVV10": -1.4, "optB88-vdW": -1.4, "BEEF-vdW": -1.32}, {"member": "R–SO₃H → RSO₃* + H*", "note": "One of the face's O has moved by 0.8 Å under the layer, and the values include that change of the face.", "rev-vdW-DF2": -2.4, "r²SCAN+rVV10": -2.43, "optB88-vdW": -2.41, "BEEF-vdW": -2.3}], "agreement": {"margin": 0.3, "all methods": {"on_each_member's_sign": {"agree": 6, "disagree": 0}, "on_each_pair's_order": {"agree": 11, "disagree": 0, "too_close_to_tell": 4}}, "r²SCAN+rVV10 against rev-vdW-DF2": {"on_each_member's_sign": {"agree": 6, "disagree": 0}, "on_each_pair's_order": {"agree": 12, "disagree": 0, "too_close_to_tell": 3}, "mean_difference": -0.0217, "mean_absolute_difference_as_percent_of_the_mean_size": 1.9, "mean_absolute_difference_in_changes_between_members_as_percent_of_their_mean_size": 6.8}, "optB88-vdW against rev-vdW-DF2": {"on_each_member's_sign": {"agree": 6, "disagree": 0}, "on_each_pair's_order": {"agree": 12, "disagree": 0, "too_close_to_tell": 3}, "mean_difference": -0.00667, "mean_absolute_difference_as_percent_of_the_mean_size": 0.5, "mean_absolute_difference_in_changes_between_members_as_percent_of_their_mean_size": 1.9}, "BEEF-vdW against rev-vdW-DF2": {"on_each_member's_sign": {"agree": 6, "disagree": 0}, "on_each_pair's_order": {"agree": 11, "disagree": 0, "too_close_to_tell": 4}, "mean_difference": 0.06, "mean_absolute_difference_as_percent_of_the_mean_size": 3.5, "mean_absolute_difference_in_changes_between_members_as_percent_of_their_mean_size": 7.4}}}]}